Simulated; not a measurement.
{"formula": "Y(CO3)F", "space_group": "P-62m", "property": "phonon spectrum", "method": {"name": "harmonic phonons by finite displacements in r²SCAN", "program": "Our DFT code for the forces and phonopy 4.13 for the interpolation, with our own scripts for the force constants and sums", "known_error": "In our tests of r²SCAN, 11 of 136 crystals with a measured structure had an imaginary mode, and in 7 crystals whose lowest mode was at 20i to 73i cm⁻¹, VASP's lay within 9 cm⁻¹ of it."}, "notes": ["The force constants are from frozen waves at 6 distinct wavevectors, on a superlattice that is at least 13 Å across.", "The LO–TO splitting is from Born charges and ε∞ found by perturbation theory in our DFT code with r²SCAN.", "The optical frequencies at Γ are without the shift of the longitudinal modes.", "The zone's boundary is listed only where a wave doubles the cell.", "The dispersion's lines are in the reciprocal axes of the conventional cell, and run from Γ up to the wave that doubles the primitive cell. A point with * is interpolated, which is least sure for the lowest branches, and can make a real mode imaginary. At ζ = 0 the longitudinal modes have their shift for that direction.", "A negative frequency is an imaginary one.", "The remaining notes are on the crystal's structure and ground state.", "The gap in r²SCAN is typically 20 to 30% too narrow, by our tests."], "caution": "Some of these results are doubtful; see the notes after them.", "values": {"has_imaginary_modes": true, "most_imaginary_frequency_cm-1": -109, "most_imaginary_at": "M", "highest_frequency_cm-1": 1637, "optical_frequencies_at_gamma_cm-1": [-78, -42, -42, 133, 137, 143, 143, 157, 157, 158, 168, 168, 189, 189, 193, 197, 219, 219, 228, 240, 249, 249, 280, 289, 289, 300, 331, 343, 343, 384, 384, 465, 465, 673, 673, 691, 738, 738, 743, 860, 860, 872, 1133, 1135, 1135, 1441, 1490, 1490, 1495, 1499, 1499], "highest_longitudinal_frequency_at_gamma_cm-1": 1631, "frequencies_at_zone_boundary_cm-1": {"M": [-109, -34, 44, 60, 77, 84, 94, 118, 135, 138, 141, 143, 153, 177, 181, 189, 196, 203, 220, 224, 226, 246, 250, 262, 284, 288, 290, 298, 305, 323, 356, 367, 380, 386, 466, 484, 675, 680, 684, 738, 740, 741, 860, 869, 871, 1134, 1134, 1135, 1453, 1485, 1489, 1490, 1494, 1551], "A": [-107, 59, 59, 87, 105, 105, 132, 132, 143, 147, 147, 167, 167, 173, 178, 185, 209, 209, 228, 228, 263, 266, 266, 290, 292, 292, 299, 320, 322, 335, 362, 362, 410, 410, 449, 449, 657, 657, 678, 759, 761, 761, 860, 860, 869, 1119, 1119, 1121, 1426, 1463, 1463, 1527, 1527, 1637], "L": [-48, -28, 44, 111, 113, 119, 128, 133, 146, 147, 150, 169, 174, 177, 178, 183, 209, 210, 236, 236, 247, 256, 261, 272, 282, 285, 295, 314, 322, 340, 376, 379, 388, 388, 455, 468, 659, 664, 667, 759, 760, 761, 859, 864, 868, 1119, 1119, 1120, 1434, 1453, 1475, 1532, 1555, 1575]}, "dispersion_cm-1": {"(ζ, 0, 0)": {"ζ = 0": [-78, -42, -42, 0, 0, 0, 133, 137, 143, 143, 157, 158, 168, 169, 189, 189, 193, 197, 219, 219, 228, 240, 249, 249, 280, 287, 289, 289, 300, 331, 343, 353, 384, 402, 465, 492, 673, 674, 691, 737, 737, 743, 860, 870, 872, 1133, 1135, 1135, 1441, 1489, 1489, 1495, 1499, 1550], "ζ = 1/4*": [-100, -44, 40, 45, 50, 77, 111, 122, 128, 141, 153, 155, 159, 160, 181, 193, 196, 213, 216, 220, 224, 246, 251, 262, 282, 286, 288, 289, 306, 327, 348, 359, 383, 396, 466, 488, 674, 675, 689, 738, 738, 742, 860, 870, 871, 1132, 1135, 1135, 1446, 1489, 1490, 1493, 1495, 1550], "ζ = 1/2": [-109, -34, 44, 60, 77, 84, 94, 118, 135, 138, 141, 143, 153, 177, 181, 189, 196, 203, 220, 224, 226, 246, 250, 262, 284, 288, 290, 298, 305, 323, 356, 367, 380, 386, 466, 484, 675, 680, 684, 738, 740, 741, 860, 869, 871, 1134, 1134, 1135, 1453, 1485, 1489, 1490, 1494, 1551]}, "(ζ, ζ, 0)": {"ζ = 0": [-78, -42, -42, 0, 0, 0, 133, 137, 143, 143, 157, 158, 168, 169, 189, 189, 193, 197, 219, 219, 228, 240, 249, 249, 280, 287, 289, 289, 300, 331, 343, 353, 384, 402, 465, 492, 673, 674, 691, 737, 737, 743, 860, 870, 872, 1133, 1135, 1135, 1441, 1489, 1489, 1495, 1499, 1550], "ζ = 1/3*": [-104, -36, -36, 55, 55, 82, 105, 105, 138, 140, 149, 149, 178, 178, 185, 190, 190, 197, 222, 222, 227, 227, 257, 263, 282, 290, 290, 300, 314, 314, 365, 374, 374, 380, 474, 474, 677, 681, 681, 739, 740, 740, 859, 870, 870, 1134, 1134, 1134, 1467, 1467, 1490, 1490, 1494, 1554], "ζ = 1/2": [-109, -34, 44, 60, 77, 84, 94, 118, 135, 138, 141, 143, 153, 177, 181, 189, 196, 203, 220, 224, 226, 246, 250, 262, 284, 288, 290, 298, 305, 323, 356, 367, 380, 386, 466, 484, 675, 680, 684, 738, 740, 741, 860, 869, 871, 1134, 1134, 1135, 1453, 1485, 1489, 1490, 1494, 1551]}, "(0, 0, ζ)": {"ζ = 0": [-78, -42, -42, 0, 0, 0, 133, 137, 143, 143, 157, 157, 158, 169, 169, 189, 189, 193, 219, 219, 228, 240, 249, 249, 280, 289, 289, 293, 331, 343, 343, 373, 384, 384, 465, 465, 673, 673, 691, 737, 737, 746, 860, 860, 872, 1133, 1135, 1135, 1441, 1489, 1489, 1499, 1499, 1631], "ζ = 1/4": [-80, 40, 40, 60, 60, 101, 133, 143, 146, 146, 155, 155, 167, 167, 167, 189, 202, 202, 232, 232, 248, 249, 261, 261, 279, 279, 288, 307, 328, 350, 350, 362, 397, 397, 456, 456, 666, 666, 685, 749, 749, 752, 860, 860, 870, 1127, 1127, 1127, 1433, 1474, 1474, 1516, 1516, 1634], "ζ = 1/2": [-107, 59, 59, 87, 105, 105, 132, 132, 143, 147, 147, 167, 167, 173, 178, 185, 209, 209, 228, 228, 263, 266, 266, 290, 292, 292, 299, 320, 322, 335, 362, 362, 410, 410, 449, 449, 657, 657, 678, 759, 761, 761, 860, 860, 869, 1119, 1119, 1121, 1426, 1463, 1463, 1527, 1527, 1637]}}, "density_of_states": {"bin_width_cm-1": 100, "percent_of_modes": [5, 22, 20, 12, 4, 0, 6, 6, 6, 0, 0, 6, 0, 0, 6, 5, 0], "percent_imaginary": 3.3}, "mean_frequency_cm-1": null, "zero_point_energy_meV_per_atom": null, "vibrational_entropy_J_per_K_mol_atoms": null, "isochoric_heat_capacity_J_per_K_mol_atoms": null}, "structure": {"cell": {"a": 6.873, "c": 4.757}, "sites": [["Y", "3f", 0.3229, 0, 0], ["C", "3g", 0.6036, 0, 0.5], ["O", "3g", 0.4162, 0, 0.5], ["O", "6i", 0.6916, 0, 0.2641], ["F", "1a", 0, 0, 0], ["F", "2c", "1/3", "2/3", 0]], "relaxed_in": "r²SCAN", "starting_structure": "a guess, made by putting other elements into another crystal's structure, and relaxing or resizing it with learned potentials"}, "ground_state": {"method": "r²SCAN", "program": "our DFT code", "energy_above_hull_meV_per_atom": 44, "magnetic_order": "none"}, "notes_on_the_results": {"notes": ["There are imaginary modes at 6 of the 6 wavevectors that were calculated. The lowest calculated mode is 109i cm⁻¹ at M. It has 66% of its kinetic energy on O, 17% on Y and 16% on F. O moves furthest. So the crystal would distort at 0 K, unless zero-point motion prevents it. Heat can make such a structure stable, which harmonic phonons can't show.", "The sums over the modes don't count as values, since they need every mode to be real. With every imaginary mode, which is 3.3% of all, taken as a real one of the same size, the sums over the zone give a mean frequency of 506 cm⁻¹, a zero-point energy of 94.2 meV per atom, and at 298 K an entropy of 19.6 and a heat capacity of 16.6 J/(K·mol of atoms). The lowest gap in the spectrum runs from 410 to 449 cm⁻¹.", "The remaining notes are on the crystal's structure and ground state.", "The crystal lies 44 meV per atom above another structure of this formula, one from our own calculations in space group P-62c."]}, "run_times": {"this_property": ["Our DFT code, r²SCAN single point (18 atoms, 96 k-points): 15 s on 4 vCPUs (AMD EPYC).", "Our DFT code, r²SCAN single point, 76 runs: from 6 s (18 atoms, 96 k-points) to 36 s (72 atoms, 24 k-points) on 16 vCPUs (AMD EPYC), summing to 24 min.", "Our DFT code, r²SCAN DFPT permittivity and Born charges with their ground state (18 atoms, 80 k-points, further k-points of its own for the field's response): 10 s on 16 vCPUs (AMD EPYC).", "phonopy, phonon spectrum and thermal properties from given force constants (18 atoms): 5 s on 4 vCPUs (AMD EPYC).", "phonopy, phonon density of states from given force constants (18 atoms): 3 s on 4 vCPUs (AMD EPYC).", "phonopy, phonon dispersion from given force constants (18 atoms): 2 s on 4 vCPUs (AMD EPYC).", "Together these used 6.5 vCPU-hours."]}}